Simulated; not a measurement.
{"material": "Fm-3m Co₂FeAl(100) on I-42m Ag₂ZnSnS₄(001)", "family": "metals on semiconductors and insulators", "design": {"substrate": "Ag2ZnSnS4", "film": "Co2FeAl", "fit": 1}, "method": "One abrupt interface between two stoichiometric slabs in vacuum, at 0 K, with the film strained to the substrate. Indices are on the axes of each space group's standard setting. Each crystal was relaxed beforehand in r²SCAN+rVV10 in VASP. The learned potential PET-MAD ranked its faces and endings, and with D3 chose the arrangement, and but for magnetic metals and some other magnets set the film's thinning and inner displacements and each slab's far face, which DFT holds as they are. r²SCAN+rVV10 in our DFT code (PAW, 480 eV, dipole correction) relaxed up to 6 Å on each side of the interface, and the same atoms of each slab alone, for up to three pairs of endings. The values are those of the pair with the highest work of separation less the cost of its two cuts, which is the potential's less what the bare slabs gain in DFT. Band edges are those of the unstrained bulk crystals in HSE06, plus any spin–orbit shift from r²SCAN in VASP, lined up by the atoms' potentials in each slab's middle, and followed to the interface along any field there.", "check_against_measurements": {"summary": "The barriers were compared with published measurements on 249 pairs, whatever face was measured and with a pair's two barriers related by its measured gap, and were 0.45 eV off for electrons and 0.53 for holes (root mean square), with the largest misses on wide gaps. Their differences between two substrates under one metal beat predicting none, though for electrons only narrowly without the gaps of over 5 eV, but those between two metals on one substrate didn't: they were 0.44 eV off against 0.38, though 70% of those measured at 0.2 eV or more had the right sign. The works were compared with those of 62 pairs, mostly from liquid drops on ceramics or glass and then raised by 28% (the median by which the solid metals' calculated surface energies exceed their liquids' measured surface tensions), and were 0.76 J/m² too high on average, most of all on nitrides, SiC and diamond, and their differences were worse than predicting none (1.04 against 0.54 J/m²). The dipole is unchecked. Where two metals' barriers were calculated to differ by 0.65 eV or more, the measured difference was typically a third of that, so a ranking of metals is the calculation's, and may not hold in real contacts. The 25 electron barriers that were calculated at 0.6 eV or less, with 1.5 eV or more for holes, were 0.5 eV too low on average. About a fifth of the library was added after this comparison: most of its magnets, ordered alloys and semimetals, every crystal of over 24 atoms, and those with Pr, Nd or a noble gas. Eleven electron barriers with those metals, seven of them Cr's, were then 0.77 eV off, or 0.43 without Cr on BN, which was 2.2 eV too low. Three more were stopped unfinished.", "properties": {"electron barrier": {"bar": "missed, with an error in a change of substrate of 0.63 eV, against a bar of 0.40 and 1.31 for predicting no change", "least_change_taken_as_resolved": "0.65 eV"}, "hole barrier": {"bar": "missed, with an error in a change of substrate of 0.80 eV, against a bar of 0.40 and 1.71 for predicting no change", "least_change_taken_as_resolved": "0.8 eV"}}, "failed": {"a barrier's change between two metals on one substrate": "an error of 0.44 eV, against a bar of 0.40 and 0.38 for predicting no change", "work of separation": "an error in a change of 1.04 J/m², against a bar of 0.45 and 0.54 for predicting no change"}}, "warnings": ["Nothing tests how far the two crystals would react in time, or whether this interface could be grown. Other faces, endings or oxygen contents can give very different values."], "caution": "Some of these results are doubtful; see the notes after them.", "substrate": {"formula": "Ag2ZnSnS4", "space_group": "I-42m", "lattice_lengths_A": [5.451, 5.451, 12.152], "face": "(001)", "cells_in_the_ending": 1, "outer_planes_before_relaxing": "Ag, S₂ at 1.6 Å (the cut goes through a plane of Ag₂, and leaves it partly filled, with Ag)", "on_the_relaxed_bare_face": "each element's outermost atom lies at a depth of 0.0 Å for Ag, 0.4 Å for S, 1.8 Å for Zn and 1.9 Å for Sn", "hse06_gap_eV": 1.32, "r2scan_rvv10_gap_without_spin_orbit_coupling_eV": 0.64, "spin_orbit_coupling_included": true, "bare_ionisation_energy_eV": 5.62, "bare_electron_affinity_eV": 4.3}, "film": {"formula": "Co2FeAl", "space_group": "Fm-3m", "lattice_lengths_A": [5.644, 5.644, 5.644], "face": "(100)", "cells_in_the_ending": 1, "outer_planes_before_relaxing": "Co₂, FeAl at 1.4 Å, Co₂ at 2.8 Å", "on_the_relaxed_bare_face": "each element's outermost atom lies at a depth of 0.0 Å for Co, 1.6 Å for Al and 1.6 Å for Fe", "note": "The lattice lengths are the unstrained crystal's, and the bare levels the strained film's.", "bare_work_function_eV": 4.24}, "fit": "2 cells of Co₂FeAl(100) on 1 of Ag₂ZnSnS₄(001), with [010] along [100], in 29.7 Å² and 72 atoms; the film is strained by −3.4% and −3.4% in the plane and +3.8% along its normal", "values": {"electron_barrier_eV": 0.21, "hole_barrier_eV": 1.12, "work_of_separation_J_per_m2": 2.16, "shortest_distance_across_A": 2.19, "interface_dipole_eV": -0.26}, "standard_errors": {"electron_barrier_eV": 0.2, "hole_barrier_eV": 0.2, "interface_dipole_eV": 0.2}, "definitions": {"electron_barrier_eV": "The substrate's conduction edge less the Fermi level.", "hole_barrier_eV": "The Fermi level less the substrate's valence edge.", "work_of_separation_J_per_m2": "The energy to part the interface into two relaxed slabs, with the film still strained.", "shortest_distance_across_A": "The shortest distance between an atom of the substrate and one of the film.", "interface_dipole_eV": "How far joining raises the film's levels against the substrate's, from where a common vacuum level puts them.", "standard_errors": "Rough allowances for tied endings, a field in a slab, charge in r²SCAN's bands or a semimetal's gap on the k-mesh. They aren't statistical, and leave out the method's own error."}, "search": ["the learned potential PET-MAD, with D3's dispersion, relaxed 32 placings of 2 pairs of endings, and has a work of separation of 2.02 J/m² for this one", "Ag₂ZnSnS₄ ends, before relaxing and in one cell of its face, in Ag, S₂ at 1.6 Å (the cut goes through a plane of Ag₂, and leaves it partly filled, with Ag)", "Co₂FeAl ends, before relaxing and in one cell of its face, in Co₂, FeAl at 1.4 Å, Co₂ at 2.8 Å", "the potential has no spin, and was given Ni in place of Co and Cr in place of Fe", "in the search, ferromagnetic Co₂FeAl kept its bulk's structure throughout"], "other_endings": ["in the same DFT with Co₂FeAl ending in FeAl, Co₂ at 1.4 Å, FeAl at 2.8 Å, which ranks 0.72 J/m² behind: electron barrier 0.60 eV, hole barrier 0.72 eV, dipole −0.69 eV and work of separation 1.47 J/m², with a bare work function of 4.21 eV for Co₂FeAl and Fe–S nearest across (its joined cell's furthest atom, of S, moved 1.60 Å; less sure, for a rearranged joined cell)"], "bonding": "shortest distance across 2.19 Å (Co–S, the film's atom first); contacts within 1.17 times their covalent radii and 0.7 Å of both atoms' shortest: Co–S 20.2 per nm² at 2.19–2.43 Å, Fe–S 3.4 per nm² at 2.49 Å, Co–Ag 3.4 per nm² at 2.57 Å", "structure": {"cell_A": [[5.451, 0.0, 0.0], [0.0, 5.451, 0.0], [0.0, 0.0, 50.4]], "symbols": "Ag S S Zn Sn S S Ag Ag S S Zn Sn S S Ag Ag S S Zn Sn S S Ag Ag S S Zn Sn S S Ag Fe Al Co Co Fe Al Co Co Fe Al Co Co Fe Al Co Co Fe Al Co Co Fe Al Co Co Fe Al Co Co Fe Al Co Co Fe Al Co Co Fe Al Co Co", "substrate_atoms": 32, "positions_from_the_learned_potential_A": [[2.72, 0.0, 6.81], [1.13, 1.62, 7.22], [4.31, 3.84, 7.22], [2.72, 2.73, 8.61], [5.45, 0.0, 8.67], [4.03, 1.4, 10.06], [1.42, 4.07, 10.06], [0.0, 2.73, 11.7], [2.73, 0.0, 11.7], [4.12, 4.12, 13.34], [1.33, 1.33, 13.34], [0.0, 0.0, 14.74], [2.73, 2.73, 14.74], [1.33, 4.12, 16.13], [4.12, 1.33, 16.13], [2.73, 0.0, 17.77], [0.0, 2.73, 17.77], [1.4, 1.4, 19.41], [4.05, 4.05, 19.41], [2.73, 2.73, 20.81], [0.0, 0.0, 20.81], [4.05, 1.4, 22.21], [1.4, 4.05, 22.21], [0.0, 2.73, 23.85], [2.73, 0.0, 23.85], [4.09, 4.12, 25.5], [1.32, 1.3, 25.53], [0.45, 4.9, 26.61], [3.2, 2.27, 26.98], [1.61, 3.82, 28.35], [4.38, 5.31, 29.33], [0.21, 1.79, 27.94], [1.65, 2.55, 43.59], [1.65, 5.28, 43.59], [3.01, 3.91, 42.13], [0.28, 3.91, 42.13], [1.65, 5.28, 40.66], [1.65, 2.55, 40.66], [0.28, 3.91, 39.2], [3.01, 3.91, 39.2], [1.65, 2.55, 37.73], [1.65, 5.28, 37.73], [3.01, 3.91, 36.27], [0.28, 3.91, 36.27], [1.65, 5.28, 34.81], [1.65, 2.55, 34.81], [0.28, 3.91, 33.34], [3.01, 3.91, 33.34], [1.65, 2.55, 31.88], [1.65, 5.28, 31.88], [3.01, 3.91, 30.41], [0.28, 3.91, 30.41], [4.37, 5.28, 43.59], [4.37, 2.55, 43.59], [0.28, 1.19, 42.13], [3.01, 1.19, 42.13], [4.37, 2.55, 40.66], [4.37, 5.28, 40.66], [3.01, 1.19, 39.2], [0.28, 1.19, 39.2], [4.37, 5.28, 37.73], [4.37, 2.55, 37.73], [0.28, 1.19, 36.27], [3.01, 1.19, 36.27], [4.37, 2.55, 34.81], [4.37, 5.28, 34.81], [3.01, 1.19, 33.34], [0.28, 1.19, 33.34], [4.37, 5.28, 31.88], [4.37, 2.55, 31.88], [0.28, 1.19, 30.41], [3.01, 1.19, 30.41]], "relaxed_positions_A": [[2.72, 0.0, 6.81], [1.13, 1.62, 7.22], [4.31, 3.84, 7.22], [2.72, 2.73, 8.61], [5.45, 0.0, 8.67], [4.03, 1.4, 10.06], [1.42, 4.07, 10.06], [0.0, 2.73, 11.7], [2.73, 0.0, 11.7], [4.12, 4.12, 13.34], [1.33, 1.33, 13.34], [0.0, 0.0, 14.74], [2.73, 2.73, 14.74], [1.33, 4.12, 16.13], [4.12, 1.33, 16.13], [2.73, 0.0, 17.77], [0.0, 2.73, 17.77], [1.4, 1.4, 19.41], [4.05, 4.05, 19.41], [2.73, 2.73, 20.81], [0.0, 0.0, 20.81], [4.05, 1.4, 22.21], [1.4, 4.05, 22.21], [0.0, 2.73, 23.85], [2.73, 0.0, 23.85], [4.11, 4.14, 25.51], [1.33, 1.33, 25.51], [0.49, 4.93, 26.59], [3.2, 2.26, 26.95], [1.64, 3.83, 28.3], [4.44, 5.3, 29.43], [0.2, 1.79, 28.05], [1.67, 2.53, 43.63], [1.67, 5.25, 43.63], [3.03, 3.89, 42.16], [0.3, 3.89, 42.16], [1.67, 5.25, 40.7], [1.67, 2.53, 40.7], [0.3, 3.89, 39.23], [3.03, 3.89, 39.23], [1.67, 2.53, 37.77], [1.67, 5.25, 37.77], [3.03, 3.89, 36.31], [0.3, 3.89, 36.31], [1.66, 5.25, 34.83], [1.67, 2.52, 34.84], [0.3, 3.89, 33.37], [3.03, 3.89, 33.39], [1.68, 2.53, 31.89], [1.67, 5.22, 31.89], [2.95, 3.89, 30.34], [0.37, 3.81, 30.35], [4.39, 5.25, 43.63], [4.39, 2.53, 43.63], [0.3, 1.16, 42.16], [3.03, 1.16, 42.16], [4.39, 2.53, 40.7], [4.39, 5.25, 40.7], [3.03, 1.16, 39.23], [0.3, 1.16, 39.23], [4.39, 5.25, 37.77], [4.39, 2.53, 37.77], [0.3, 1.16, 36.31], [3.03, 1.16, 36.31], [4.39, 2.52, 34.83], [4.39, 5.25, 34.85], [3.04, 1.16, 33.37], [0.3, 1.17, 33.36], [4.38, 5.23, 31.92], [4.38, 2.56, 31.86], [0.34, 1.17, 30.55], [2.98, 1.2, 30.45]], "largest_force_eV_per_A": 0.065}, "notes_on_the_results": {"known_limit": "Against measurements of liquid metals on crystals with a gap, this method's works of separation did worse than predicting no change. They are those of ideal, clean faces, and can be many times the measured ones, above all on diamond, SiC and nitrides. Our DFT code often warns that a k-mesh, which is shifted off Γ, lacks the crystal's symmetry. For 107 bulk crystals with that warning, the HSE06 gaps were within 0.1 eV of VASP's. Its effect on the slabs is untested. ", "warnings": ["Ag₂ZnSnS₄'s bare levels, and so the dipole, are those of its partly filled plane, and may be far from a real surface's. So may the line-up, where the crystals hardly bond.", "The Fermi level has reached r²SCAN's own conduction band, whose carriers hold it back, so the barriers are less sure. The edges are read just behind the relaxed atoms.", "The joined cell has rearranged, moving an atom of Ag in Ag₂ZnSnS₄ by 2.1 Å, and another search could end elsewhere.", "The crystals have begun to react or mix, and the values include that. These atoms have lost at least half of their shortest bonds to their own crystal, and are bonded to the other: 1 S of Ag₂ZnSnS₄ (from Zn to Co)."]}, "run_times": ["structure search with the learned potential PET-MAD and D3 (72 atoms): 135 s on 16 vCPUs (AMD EPYC).", "r²SCAN+rVV10 potentials and edges of a bulk crystal in our DFT code (8 atoms): 5 s on 16 vCPUs (AMD EPYC).", "HSE06 band edges of a bulk crystal in our DFT code (8 atoms): 12 s on 16 vCPUs (AMD EPYC).", "r²SCAN+rVV10 relaxation of a slab in our DFT code, 5 runs (32 to 72 atoms): 61 to 1,211 s each on 16 vCPUs (AMD EPYC, Intel Xeon).", "r²SCAN+rVV10 single point of a slab in our DFT code, 5 runs (32 to 72 atoms): 47 to 1,335 s each on 16 vCPUs (Intel Xeon)."]}